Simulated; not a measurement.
{"series": "Pt in place of Cu at the dislocations of Cu", "what_changes": "the dislocation", "about": "These values are gathered from the members' own records, and the series may have further members that aren't given here. A pair of members is compared in the methods that have both. The methods disagree on it if two put it in opposite orders, each by more than any stated margin, and it's otherwise too close to tell if one is within that margin. Signs are counted likewise. A percentage is null where the mean size is within the margin. Agreement between methods doesn't show that they're right.", "quantities": [{"quantity": "the binding energy at the best place found, in eV (positive for attraction)", "methods_and_checks": ["Plane-wave PAW DFT, on periodic arrays of dislocations 1 to 4 nm apart. PBEsol relaxed the structures, or RPBE those of Fe, Co and Ni, and the other methods are single points. This kind of calculation narrowly missed its check against measurements. r²SCAN gave 9 of 13 bindings within a factor of 1.5 (median error 18%), while H in Al, N in Fe, O in Ta and Ag in Al were 36 to 70% too weak. Differences between like cases had 13 of 16 signs right, but a median error of 53%, where 50% was allowed. That covers only the hosts Al, Fe, Ni, Cu, Ag, Ta and W."], "members": [{"member": "1/2⟨110⟩ 60° dislocation", "RPBE": 0.09}, {"member": "1/2⟨110⟩ edge dislocation", "RPBE": 0.08}]}]}